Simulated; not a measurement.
{"formula": "TlCm3O6", "space_group": "Cmc2_1", "property": "magnetic ground state among collinear orders", "method": {"name": "r²SCAN", "program": "dft", "known_error": "On compounds of Ce, Yb and the actinides in our tests, it told rightly whether a magnet has a net moment or is an antiferromagnet in 29 of 41, and gave moments to 30 of 43 that have no magnetic order."}, "notes": ["The moments are spins alone, and a site's is that within a sphere whose radius is about 0.4 of its atom's shortest bond.", "A label such as Cm1 counts that element's sites, in the structure's order.", "The values with spin–orbit coupling rest on a further run, with no atom moved and the spins started along c. All the others leave it out.", "Nearly all the compounds of Cm from which the hull is built are copies of like elements' compounds, so a missing competing phase is likelier than usual.", "The ground state's band edges weren't searched for again with spin–orbit coupling, so its gap with that may be too wide. The ground state's two gaps alone don't show whether spin–orbit coupling has inverted the bands.", "With spin–orbit coupling a gap in r²SCAN is usually too narrow, unless the bands are inverted, so it needn't be nearer the real one than the gap without."], "caution": "Some of these results are doubtful; see the notes after them.", "values": {"magnetic_order": "antiferromagnetic", "kind_of_order_is_decided_in_this_method": true, "net_moment_μB_per_formula_unit": 0.0, "site_moments_μB": {"Cm1": [6.42, -6.42], "Cm2": [6.35, -6.35]}, "with_spin_orbit": {"sizes_of_spin_moments_μB": {"Cm": 6.19}}, "without_it_on_the_same_k_points": {"sizes_of_spin_moments_μB": {"Cm": 6.37}}, "list_of_orders": [{"order": "spins opposed in all of the Cm2–Cm2 pairs at 3.62 Å, half of the Cm1–Cm2 pairs at 3.69 Å, all of the Cm1–Cm1 pairs at 3.71 Å, half of the Cm1–Cm2 pairs at 4.26 Å, all of the Cm2–Cm2 pairs at 4.51 Å and none at 5.24 Å", "energy_meV_per_magnetic_atom": -19.9}, {"order": "the ground state's order (spins opposed in all of the Cm2–Cm2 pairs at 3.62 Å, all of the Cm1–Cm2 pairs at 3.69 Å, all of the Cm1–Cm1 pairs at 3.71 Å, none of the Cm1–Cm2 pairs at 4.26 Å, half of the Cm2–Cm2 pairs at 4.51 Å and none at 5.24 Å)", "energy_meV_per_magnetic_atom": -19.9}, {"order": "spins opposed in all of the Cm2–Cm2 pairs at 3.62 Å, half of the Cm1–Cm2 pairs at 3.69 Å, all of the Cm1–Cm1 pairs at 3.71 Å, half of the Cm1–Cm2 pairs at 4.26 Å, none of the Cm2–Cm2 pairs at 4.51 Å and none at 5.24 Å", "energy_meV_per_magnetic_atom": -19.7}, {"order": "spins opposed in none of the Cm2–Cm2 pairs at 3.62 Å, all of the Cm1–Cm2 pairs at 3.69 Å, all of the Cm1–Cm1 pairs at 3.71 Å, none of the Cm1–Cm2 pairs at 4.26 Å, all of the Cm2–Cm2 pairs at 4.51 Å and all at 5.24 Å", "energy_meV_per_magnetic_atom": -19.4}, {"order": "parallel spins", "energy_meV_per_magnetic_atom": 0}]}, "structure": {"cell": {"a": 9.222, "b": 11.542, "c": 5.774}, "sites": [["Tl", "4a", 0, 0.1808, 0], ["Cm", "4a", 0, 0.3994, 0.4346], ["Cm", "8b", 0.1963, 0.1059, 0.4916], ["O", "4a", 0, 0.0226, 0.2058], ["O", "4a", 0, 0.2213, 0.6464], ["O", "8b", 0.16, 0.4818, 0.713], ["O", "8b", 0.1656, 0.2664, 0.2146]], "relaxed_in": "r²SCAN", "starting_structure": "a guess, made by putting other elements into another crystal's structure, with its cell estimated from like compounds, by learned potentials and a fit to DFT's volumes"}, "ground_state": {"method": "r²SCAN", "program": "dft", "energy_above_hull_meV_per_atom": 7}, "notes_on_the_results": {"notes": ["By their coarse meshes of k-points, the list's energies can be several meV off.", "Spins are opposed in all of the Cm2–Cm2 pairs at 3.62 Å and in all of the Cm1–Cm2 pairs at 3.69 Å. The pairs that O bridges at over 140° are Cm–O–Cm at 4.51 Å (140°), half opposed; and Cm–O–Cm at 5.24 Å (166°), all parallel.", "This is the lowest state found from 20 collinear starts. The list's distances and energies, per Cm, are from rougher runs with fewer k-points, on the structure relaxed from parallel spins. With the full k-points, and relaxed only where that promised a gain, this state lies 19.8 meV per Cm below parallel spins. Relaxing this order promised next to no gain, so its structure is the one to which the parallel start relaxed. The list leaves out further states, from −18.7 up.", "At its size, the gap in r²SCAN is typically 20 to 40% too narrow, by our tests, and can be under half the real one."]}}